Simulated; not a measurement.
{"property": "nucleation of a metal on a surface: a small cluster, flat against heaped", "metal": "In", "atoms": 6, "substrate": "monolayer MoS₂", "series": ["In clusters on monolayer MoS₂, by the number of atoms", "Clusters of 6 atoms on monolayer MoS₂, by the metal", "Clusters of 6 In atoms, by the substrate"], "slab": "It's one free-standing layer. Its cell has 48 atoms.", "method": "Plane-wave PAW DFT in our DFT code, with a dipole correction, a 2×2 k-mesh and 0.03 eV of Gaussian smearing, from which the energies are extrapolated to none. r²SCAN+rVV10 (cutoff 450 eV) chose the structures. PBEsol (420 eV) and rev-vdW-DF2 (420 eV) relaxed those again wherever they give a value, with no wider search. Each of these has its own lattice constant. HSE06+D3(BJ) (420 eV) gives single points on r²SCAN+rVV10's structures. In our DFT code each final energy had a search for lower electronic states with collinear spins, which doesn't try every magnetic order. There is no spin–orbit, zero-point or thermal term, and no vibrations were calculated. The free atom is in each method's lowest state, which needn't be the real atom's.", "search": "The learned potentials PET-MAD-S v1.6.0 and PET-OMat-S v1.0.0 (with D3) and a third one relaxed 510 random, grown and altered starts, and any that split or came within 4.3 Å of its periodic image was dropped. r²SCAN+rVV10 at 450 eV on a 1×1 k-mesh shifted off Γ began to relax 24 of their low structures, and went on with 8, of which 4 had the full settings. A potential also chose some of the relaxations' steps, but every structure here ends on DFT's own forces (at most 0.06 eV/Å, or 0.08 in the other relaxed methods).", "definitions": "A cluster is heaped if an atom sits on top of others, or stands over 1.2 Å above one and clearly further from the slab, so an upright one counts. Any other is called flat, and can be tilted, puckered or even three-dimensional. Either may be a saddle. One under which a bond of the slab has parted counts apart, as reacted. Reactions, alloying and defects weren't searched for. But for their difference, the energies are of the lower of flat and heaped, and a positive binding is a gain.", "known_errors": "This method missed our own marks against measurements. In r²SCAN+rVV10, dimers' binding on metals had a median error of 47% (0.09 eV; always guessing the measured median gives 34%), too strong in 6 of 14, with the right sign in 10 of 11 changes over 0.1 eV. Lone atoms' binding, nearly all on metals, had a median error of 26% (0.53 eV; always guessing the measured median gives 15%), too strong in 21 of 26, with the right sign in 48 of 62 changes over 0.1 eV. Whether the flat cluster of six is the lower gave the observed wetting in 50 of 59 pairs, and wrongly said 'wets' in 9 and 'does not wet' in 0, while guessing that metals alone are wetted gets 50. No nitride, silica or passivated face was among these. A search of twice the effort from another seed, on 25 random pairs of this sort, ended over 0.1 eV lower for 8 of 129 structures and as much higher for 1 (by at most 1.2 eV, or 11% of that one's binding against free atoms). It found 6 forms that the first hadn't, and missed 3. With a denser mesh (and a metal one layer thicker) or a wider sheet, the binding per atom of 12 clusters of four against free atoms moved by at most 0.09 eV (2%). Heaped less flat moved by at most 0.11 eV (10% of its mean size), but for one case whose new search missed the lowest heap, by 2.0 eV.", "doubts": ["Some of these results are doubtful; see the notes after them."], "energies_eV": {"heaped less flat, for the whole cluster (positive if flat is lower)": {"r²SCAN+rVV10": 0.12, "PBEsol": -0.18, "rev-vdW-DF2": 0.02, "HSE06+D3(BJ)": 0.34}, "binding per atom, against lone adatoms": {"r²SCAN+rVV10": 0.54, "PBEsol": 0.64, "rev-vdW-DF2": 0.5, "HSE06+D3(BJ)": 0.36}, "binding of the last atom, against a lone adatom": {"r²SCAN+rVV10": 0.87, "PBEsol": 1.07, "rev-vdW-DF2": 0.74}, "binding per atom, against free atoms": {"r²SCAN+rVV10": 1.88, "PBEsol": 1.94, "rev-vdW-DF2": 1.79, "HSE06+D3(BJ)": 1.97}, "binding against two clusters, of 4 and 2 atoms": {"r²SCAN+rVV10": 1.25, "PBEsol": 1.34, "rev-vdW-DF2": 1.03, "HSE06+D3(BJ)": 1.1}, "binding against two clusters, of 3 and 3 atoms": {"r²SCAN+rVV10": 1.8, "PBEsol": 1.93, "rev-vdW-DF2": 1.5}}, "agreement_on_the_sign": {"heaped less flat, for the whole cluster (positive if flat is lower)": "the methods disagree", "binding per atom, against lone adatoms": "all 4 methods agree"}, "structures_in_r²SCAN+rVV10": {"surface_cell_ang": [[12.69, 0.0], [6.34, 10.99]], "flat": {"shape": "planar", "raised_atoms": 0, "distances_between_neighbours_ang": [2.98, 2.99, 3.08, 3.09, 3.12, 3.13, 3.16, 3.55, 3.62], "each_atom's_nearest_in_the_slab_ang": ["S 2.71", "S 2.77", "S 2.77", "S 2.85", "S 2.83", "S 2.83"], "heights_over_the_clean_slab's_highest_atom_but_H_ang": [2.58, 2.74, 2.68, 2.84, 2.79, 2.82], "largest_move_of_a_slab_atom_but_H_ang": 0.06, "bader_charge_e": 1.07, "atoms'_Hirshfeld_moments_muB": [0.0, 0.0, 0.0, 0.0, 0.0, 0.0], "moment_of_the_cell_muB": 0.0, "highest_filled_and_lowest_empty_level_on_the_mesh_from_the_vacuum_eV": [-4.03, -3.81], "binding_within_the_cluster_lifted_off_and_frozen_eV": 8.48, "binding_of_that_frozen_cluster_to_the_slab_eV": 2.83, "distance_to_its_periodic_image_ang": 6.1, "atoms_from_its_middle_ang": ["In -0.96 -0.05 -0.16", "In 1.14 2.89 0.00", "In 2.19 0.10 -0.07", "In 1.33 -2.75 0.10", "In -1.77 -3.06 0.05", "In -1.94 2.87 0.08"], "nearest_slab_atoms_ang": ["S -0.34 -0.03 -2.80", "S 1.25 2.69 -2.76", "S 2.81 -0.02 -2.76", "S -1.90 -2.76 -2.76", "S -1.88 2.69 -2.75", "S 1.24 -2.76 -2.75"]}, "heaped": {"shape": "three-dimensional", "raised_atoms": 2, "distances_between_neighbours_ang": [2.91, 2.91, 2.91, 2.93, 2.93, 2.94, 2.96, 3.72, 3.75], "each_atom's_nearest_in_the_slab_ang": ["S 3.15, S 3.16", "S 5.11", "S 5.11", "S 2.85", "S 2.85", "S 3.06, S 3.24"], "heights_over_the_clean_slab's_highest_atom_but_H_ang": [2.72, 4.98, 4.97, 2.73, 2.74, 2.71], "largest_move_of_a_slab_atom_but_H_ang": 0.05, "bader_charge_e": 0.85, "atoms'_Hirshfeld_moments_muB": [0.0, 0.0, 0.0, 0.0, 0.0, 0.0], "moment_of_the_cell_muB": 0.0, "highest_filled_and_lowest_empty_level_on_the_mesh_from_the_vacuum_eV": [-4.27, -3.82], "binding_within_the_cluster_lifted_off_and_frozen_eV": 9.43, "binding_of_that_frozen_cluster_to_the_slab_eV": 1.76, "distance_to_its_periodic_image_ang": 8.0, "atoms_from_its_middle_ang": ["In -0.84 2.23 -0.76", "In 0.73 1.23 1.50", "In -0.75 -1.27 1.49", "In 0.87 -2.21 -0.74", "In 2.36 0.33 -0.74", "In -2.36 -0.31 -0.76"], "nearest_slab_atoms_ang": ["S 0.17 -1.96 -3.49", "S 1.73 0.75 -3.49", "S -1.40 0.75 -3.47", "S 0.17 3.50 -3.47", "S -3.00 -1.98 -3.47"]}}, "states_in_HSE06+D3(BJ)": {"flat": {"moment_of_the_cell_muB": 0.0, "highest_filled_and_lowest_empty_level_on_the_mesh_from_the_vacuum_eV": [-3.98, -3.66]}, "heaped": {"moment_of_the_cell_muB": 0.0, "highest_filled_and_lowest_empty_level_on_the_mesh_from_the_vacuum_eV": [-4.26, -3.66]}, "clean slab": {"band_edges_from_the_vacuum_on_a_3x3_mesh_through_Gamma_eV": [-6.38, -4.23]}, "D3's_part_of_heaped_less_flat_which_can_jump_with_coordination_eV": 0.59}, "lone_adatom": {"binding_against_the_free_atom_eV": {"r²SCAN+rVV10": 1.34, "PBEsol": 1.3, "rev-vdW-DF2": 1.29, "HSE06+D3(BJ)": 1.61}, "in_r²SCAN+rVV10": {"each_atom's_nearest_in_the_slab_ang": ["S 2.85, S 2.85, S 2.93"], "heights_over_the_clean_slab's_highest_atom_but_H_ang": [2.2], "largest_move_of_a_slab_atom_but_H_ang": 0.09, "bader_charge_e": 0.7, "atoms'_Hirshfeld_moments_muB": [0.1], "moment_of_the_cell_muB": 1.0, "highest_filled_and_lowest_empty_level_on_the_mesh_from_the_vacuum_eV": [-3.69, -3.57]}}, "free_atom's_unpaired_electrons": {"r²SCAN+rVV10": 1.0, "PBEsol": 1.0, "rev-vdW-DF2": 1.0, "HSE06+D3(BJ)": 1.0, "r²SCAN+rVV10 in VASP": 1.0}, "clean_slab_in_r²SCAN+rVV10": {"band_edges_from_the_vacuum_on_a_3x3_mesh_through_Gamma_eV": [-6.16, -4.39]}, "other_runs": "Those of the lone adatom, the clean slab and the other references are in this pair's record of two atoms, and each smaller cluster's in its own.", "notes_on_the_results": {"doubts": ["With 4, 5 and 6 In a learned potential gave a lower structure that came too near its periodic image, such as an endless chain, so a larger cell may hold a lower and longer shape.", "The program questioned the state or energy of the lone adatom in HSE06+D3(BJ) (dispersion_reference_change) and the flat cluster of 5 in r²SCAN+rVV10 (unconfirmed_state)."]}, "run_times": ["relaxations with a learned potential, and not DFT, 5 runs (54 atoms): 1 to 27 s each on one shared H100.", "search for a cluster's structures on the learned potential PET-MAD-S v1.6.0 (54 atoms): 286 s on 8 vCPUs (Intel Xeon).", "search for a cluster's structures on the learned potential PET-OMat-S v1.0.0 (54 atoms): 199 s on 8 vCPUs (Intel Xeon).", "r²SCAN+rVV10 points of a first look at a cluster, in our DFT code, 10 runs (54 atoms): 68 to 293 s each on 8 vCPUs (AMD EPYC, AMD EPYC 9755, Intel Xeon).", "r²SCAN+rVV10 points of a first look at a cluster (first steps chosen on PET-MAD-S v1.6.0, corrected to them), in our DFT code, 10 runs (54 atoms): 87 to 431 s each on 8 vCPUs (AMD EPYC, AMD EPYC 9755, Intel Xeon).", "r²SCAN+rVV10 points of a first look at a cluster (first steps chosen on PET-OMat-S v1.0.0, corrected to them), in our DFT code, 4 runs (54 atoms): 62 to 229 s each on 8 vCPUs (AMD EPYC, Intel Xeon).", "r²SCAN+rVV10 points that relax a cluster, in our DFT code, 3 runs (54 atoms): 31 to 94 s each on 8 vCPUs (AMD EPYC, AMD EPYC 9755, Intel Xeon).", "r²SCAN+rVV10 points that relax a cluster (first steps chosen on PET-MAD-S v1.6.0, corrected to them), in our DFT code, 4 runs (54 atoms): 116 to 1,039 s each on 8 vCPUs (AMD EPYC, AMD EPYC 9755, Intel Xeon).", "r²SCAN+rVV10 points that relax a cluster (first steps chosen on PET-OMat-S v1.0.0, corrected to them), in our DFT code (54 atoms): 508 s on 8 vCPUs (Intel Xeon).", "r²SCAN+rVV10 points that relax a cluster, with the search for lower states, in our DFT code, 3 runs (54 atoms): 232 to 401 s each on 16 vCPUs (AMD EPYC, AMD EPYC 9755).", "r²SCAN+rVV10 points that relax a cluster, with the search for lower states (first steps chosen on PET-MAD-S v1.6.0, corrected to them), in our DFT code (54 atoms): 436 s on 16 vCPUs (Intel Xeon).", "PBEsol points that relax a cluster, with the search for lower states, in our DFT code (54 atoms): 78 s on 16 vCPUs (AMD EPYC).", "rev-vdW-DF2 points that relax a cluster, with the search for lower states, in our DFT code (54 atoms): 155 s on 16 vCPUs (AMD EPYC).", "HSE06+D3(BJ) single point of a cluster on its slab, with the search for lower states, in our DFT code, 2 runs (54 atoms): 924 to 1,099 s each on 32 vCPUs (AMD EPYC 9755).", "r²SCAN+rVV10 single points of a cluster lifted off its slab, with the search for lower states, in our DFT code, 2 runs (6 atoms): 311 to 415 s each on 8 vCPUs (Intel Xeon).", "PBEsol points that relax a cluster, with the search for lower states (first steps chosen on PET-MAD-S v1.6.0, corrected to them), in our DFT code (54 atoms): 191 s on 16 vCPUs (Intel Xeon).", "rev-vdW-DF2 points that relax a cluster, with the search for lower states (first steps chosen on PET-MAD-S v1.6.0, corrected to them), in our DFT code (54 atoms): 299 s on 16 vCPUs (Intel Xeon)."]}